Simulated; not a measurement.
{"material": "Fd-3m Bi₂Ru₂O₇(111) on Fd-3m Ge(111)", "family": "metals on semiconductors and insulators", "design": {"substrate": "Ge", "film": "Bi2Ru2O7", "fit": 1}, "method": "One abrupt interface between two stoichiometric slabs in vacuum, at 0 K, with the film strained to the substrate. Indices are on the axes of each space group's standard setting. Each crystal was relaxed beforehand in r²SCAN+rVV10 in VASP. The learned potential PET-MAD ranked its faces and endings, and with D3 chose the arrangement, and but for magnetic metals and some other magnets set the film's thinning and inner displacements and each slab's far face, which DFT holds as they are. r²SCAN+rVV10 in our DFT code (PAW, 480 eV, dipole correction) relaxed up to 6 Å on each side of the interface, and the same atoms of each slab alone, for up to three pairs of endings. The values are those of the pair with the highest work of separation less the cost of its two cuts, which is the potential's less what the bare slabs gain in DFT. That pair's bare film is then compared, by its shape, with a table, made once beforehand, of the substrates that this library's calculations relaxed for the same cut of its face. Here the most like of them lies clearly above the lowest in a cell that tiles this one, of those with no more paired anions. So the film is also started from that lowest slab, strained to fit, and relaxed and run in the same way as the search's. It ends 0.17 J/m² lower, so the work of separation, the film's bare levels and the dipole are that film's. Band edges are those of the unstrained bulk crystals in HSE06, plus any spin–orbit shift, lined up by the atoms' potentials in each slab's middle, and followed to the interface along any field there. The spin–orbit shifts of Ge are from r²SCAN in VASP.", "check_against_measurements": {"summary": "The barriers were compared with published measurements on 249 pairs, whatever face was measured and with a pair's two barriers related by its measured gap, and were 0.45 eV off for electrons and 0.53 for holes (root mean square), with the largest misses on wide gaps. Their differences between two substrates under one metal beat predicting none, though for electrons only narrowly without the gaps of over 5 eV, but those between two metals on one substrate didn't: they were 0.44 eV off against 0.38, though 70% of those measured at 0.2 eV or more had the right sign. The works were compared with those of 62 pairs, mostly from liquid drops on ceramics or glass and then raised by 28% (the median by which the solid metals' calculated surface energies exceed their liquids' measured surface tensions), and were 0.76 J/m² too high on average, most of all on nitrides, SiC and diamond, and their differences were worse than predicting none (1.04 against 0.54 J/m²). The dipole is unchecked. Where two metals' barriers were calculated to differ by 0.65 eV or more, the measured difference was typically a third of that, so a ranking of metals is the calculation's, and may not hold in real contacts. The 25 electron barriers that were calculated at 0.6 eV or less, with 1.5 eV or more for holes, were 0.5 eV too low on average. About a fifth of the library was added after this comparison: most of its magnets, ordered alloys and semimetals, every crystal of over 24 atoms, and those with Pr, Nd or a noble gas. Eleven electron barriers with those metals, seven of them Cr's, were then 0.77 eV off, or 0.43 without Cr on BN, which was 2.2 eV too low. Three more were stopped unfinished.", "properties": {"electron barrier": {"bar": "missed, with an error in a change of substrate of 0.63 eV, against a bar of 0.40 and 1.31 for predicting no change", "least_change_taken_as_resolved": "0.65 eV"}, "hole barrier": {"bar": "missed, with an error in a change of substrate of 0.80 eV, against a bar of 0.40 and 1.71 for predicting no change", "least_change_taken_as_resolved": "0.8 eV"}}, "failed": {"a barrier's change between two metals on one substrate": "an error of 0.44 eV, against a bar of 0.40 and 0.38 for predicting no change", "work of separation": "an error in a change of 1.04 J/m², against a bar of 0.45 and 0.54 for predicting no change"}}, "known_limit": "Against measurements of liquid metals on crystals with a gap, this method's works of separation did worse than predicting no change. They are those of ideal, clean faces, and can be many times the measured ones, above all on diamond, SiC and nitrides. Our DFT code often warns that a k-mesh, which is shifted off Γ, lacks the crystal's symmetry. For 107 bulk crystals with that warning, the HSE06 gaps were within 0.1 eV of VASP's. Its effect on the slabs is untested.", "warnings": ["Nothing tests how far the two crystals would react in time, or whether this interface could be grown. Other faces, endings or oxygen contents can give very different values."], "caution": "Some of these results are doubtful; see the notes after them.", "substrate": {"formula": "Ge", "space_group": "Fd-3m", "lattice_lengths_A": [5.658, 5.658, 5.658], "face": "(111)", "cells_in_the_ending": 1, "outer_planes_before_relaxing": "Ge, Ge at 0.8 Å", "hse06_gap_eV": 0.67, "r2scan_rvv10_gap_without_spin_orbit_coupling_eV": 0.44, "spin_orbit_coupling_included": true, "bare_ionisation_energy_eV": null, "bare_electron_affinity_eV": null}, "film": {"formula": "Bi2Ru2O7", "space_group": "Fd-3m", "lattice_lengths_A": [10.266, 10.266, 10.266], "face": "(111)", "cells_in_the_ending": 1, "outer_planes_before_relaxing": "O₄, Bi₃Ru at 1.0 Å, O₄ at 2.0 Å", "on_the_relaxed_bare_face": "each element's outermost atom lies at a depth of 0.0 Å for Bi, 0.4 Å for O and 1.4 Å for Ru", "note": "The lattice lengths are the unstrained crystal's, and the bare levels the strained film's.", "bare_work_function_eV": 4.46}, "fit": "1 cell of Bi₂Ru₂O₇(111) on 3 of Ge(111), with [1-10] along [1-21], in 41.6 Å² and 89 atoms; the film is strained by −4.5% and −4.5% in the plane and +4.8% along its normal", "values": {"electron_barrier_eV": 0.78, "hole_barrier_eV": -0.1, "work_of_separation_J_per_m2": 1.83, "shortest_distance_across_A": 1.82, "interface_dipole_eV": null}, "standard_errors": {"electron_barrier_eV": 0.2, "hole_barrier_eV": 0.2, "interface_dipole_eV": null}, "definitions": {"electron_barrier_eV": "The substrate's conduction edge less the Fermi level.", "hole_barrier_eV": "The Fermi level less the substrate's valence edge.", "work_of_separation_J_per_m2": "The energy to part the interface into two relaxed slabs, with the film still strained.", "shortest_distance_across_A": "The shortest distance between an atom of the substrate and one of the film.", "interface_dipole_eV": "How far joining raises the film's levels against the substrate's, from where a common vacuum level puts them.", "standard_errors": "Rough allowances for tied endings, a field in a slab, charge in r²SCAN's bands or a semimetal's gap on the k-mesh. They aren't statistical, and leave out the method's own error."}, "search": ["the learned potential PET-MAD, with D3's dispersion, relaxed 30 placings of 2 pairs of endings, and has a work of separation of 1.89 J/m² for this one, against its own bare slabs", "Ge ends, before relaxing and in one cell of its face, in Ge, Ge at 0.8 Å", "Bi₂Ru₂O₇ ends, before relaxing and in one cell of its face, in O₄, Bi₃Ru at 1.0 Å, O₄ at 2.0 Å", "the far face of Ge, away from the interface, is capped with hydrogen, which the count of atoms includes"], "other_endings": ["with Bi₂Ru₂O₇ ending in O₃, BiRu₃ at 0.5 Å, O₃ at 0.9 Å, O₄ at 2.5 Å, the search's own cells rank 0.42 J/m² behind in the same DFT, and that pair was taken no further"], "bonding": "shortest distance across 1.82 Å (O–Ge, the film's atom first); contacts within 1.17 times their covalent radii and 0.7 Å of both atoms' shortest: O–Ge 4.8 per nm² at 1.82–1.85 Å, Bi–Ge 2.4 per nm² at 2.73 Å", "structure": {"cell_A": [[0.0, 6.93, 0.0], [-6.001, -3.465, 0.0], [0.0, 0.0, 50.4]], "symbols": "Ge Ge Ge Ge Ge Ge Ge Ge Ge Ge Ge Ge Ge Ge H Ge Ge Ge Ge Ge Ge Ge Ge Ge Ge Ge Ge Ge Ge H Ge Ge Ge Ge Ge Ge Ge Ge Ge Ge Ge Ge Ge Ge H O O O Bi Ru Ru Ru O O O O O O O Bi Bi Bi Ru O O O O O O O Bi Ru Ru Ru O O O O O O O Bi Bi Bi Ru O O O O", "substrate_atoms": 45, "positions_from_the_learned_potential_A": [[-1.99, 1.16, 9.23], [-3.99, 2.31, 10.01], [-3.99, 2.31, 12.46], [-3.99, 0.0, 13.28], [-4.0, 0.0, 15.73], [-2.0, 1.15, 16.55], [-2.0, 1.15, 19.0], [-4.0, 2.31, 19.81], [-4.0, 2.31, 22.26], [-4.0, 0.0, 23.08], [-4.01, 0.02, 25.52], [-2.0, 1.16, 26.36], [-2.0, 1.13, 28.81], [-3.97, 2.38, 29.55], [-1.99, 1.16, 7.69], [-3.99, 4.62, 9.23], [-5.99, -1.15, 10.01], [-5.99, -1.15, 12.46], [-5.99, 3.47, 13.28], [0.0, 0.0, 15.73], [-4.0, -2.31, 16.55], [-4.0, -2.31, 19.0], [-6.0, -1.15, 19.81], [-6.0, -1.15, 22.26], [0.0, 0.0, 23.08], [-0.02, 6.89, 25.53], [-4.03, -2.29, 26.28], [-4.03, -2.27, 28.7], [-0.02, 2.25, 29.74], [-3.99, 4.62, 7.69], [-5.99, 1.16, 9.23], [-1.99, 5.78, 10.01], [-1.99, 5.78, 12.46], [-1.99, 3.47, 13.28], [-2.0, 3.46, 15.73], [-0.0, 4.62, 16.55], [-0.0, 4.62, 19.0], [-2.0, 5.77, 19.81], [-2.0, 5.77, 22.26], [-2.0, 3.46, 23.08], [-1.99, 3.48, 25.54], [-5.99, 1.13, 26.46], [-0.02, 4.61, 28.95], [-2.05, -1.17, 29.58], [-5.99, 1.16, 7.69], [-4.11, 1.94, 42.71], [-4.11, -2.16, 42.71], [-1.71, 3.35, 42.67], [-5.45, -0.11, 42.42], [-2.39, 1.69, 41.95], [-5.19, 3.35, 41.99], [-2.4, 5.02, 41.95], [-0.52, 1.28, 41.82], [-0.53, 5.45, 41.87], [-3.04, -0.11, 41.45], [-2.49, 1.9, 40.01], [-2.49, 4.81, 40.01], [-5.04, 3.36, 40.03], [-5.5, -0.09, 40.33], [-0.3, 5.03, 38.85], [-3.4, -0.11, 39.17], [-0.3, 1.68, 38.87], [-3.36, 3.36, 38.96], [-1.4, -0.1, 38.24], [-4.19, -2.18, 37.87], [-4.19, 1.96, 37.86], [-1.71, 3.36, 37.87], [-0.23, 1.86, 36.48], [-0.21, 4.83, 36.48], [-3.77, -0.1, 36.34], [-1.45, -0.16, 35.87], [-4.39, -1.84, 35.86], [-1.34, 3.35, 35.86], [-4.36, 1.65, 35.92], [-2.57, 4.73, 35.52], [-2.52, 1.89, 35.3], [-5.11, 3.35, 35.3], [-4.57, -1.49, 33.93], [-4.51, 1.37, 33.92], [-0.85, 3.33, 34.01], [-1.48, -0.24, 33.54], [-2.47, 1.66, 32.9], [-5.33, 3.31, 32.91], [-2.39, 5.1, 32.24], [-5.35, -0.07, 32.87], [-3.66, 2.89, 31.25], [-0.17, 4.9, 31.89], [-0.16, 1.97, 31.56], [-3.66, 0.01, 31.88]], "relaxed_positions_A": [[-1.99, 1.16, 9.23], [-3.99, 2.31, 10.01], [-3.99, 2.31, 12.46], [-3.99, 0.0, 13.28], [-4.0, 0.0, 15.73], [-2.0, 1.15, 16.55], [-2.0, 1.15, 19.0], [-4.0, 2.31, 19.81], [-4.0, 2.31, 22.26], [-4.0, 0.0, 23.08], [-4.0, 0.02, 25.52], [-1.99, 1.16, 26.34], [-2.0, 1.14, 28.79], [-3.95, 2.39, 29.52], [-1.99, 1.16, 7.69], [-3.99, 4.62, 9.23], [-5.99, -1.15, 10.01], [-5.99, -1.15, 12.46], [-5.99, 3.47, 13.28], [0.0, 0.0, 15.73], [-4.0, -2.31, 16.55], [-4.0, -2.31, 19.0], [-6.0, -1.15, 19.81], [-6.0, -1.15, 22.26], [0.0, 0.0, 23.08], [-0.01, 6.89, 25.53], [-4.03, -2.29, 26.26], [-4.04, -2.27, 28.68], [-0.02, 2.26, 29.71], [-3.99, 4.62, 7.69], [-5.99, 1.16, 9.23], [-1.99, 5.78, 10.01], [-1.99, 5.78, 12.46], [-1.99, 3.47, 13.28], [-2.0, 3.46, 15.73], [0.0, 4.62, 16.55], [0.0, 4.62, 19.0], [-2.0, 5.77, 19.81], [-2.0, 5.77, 22.26], [-2.0, 3.46, 23.08], [-1.98, 3.48, 25.54], [-5.98, 1.13, 26.44], [0.0, 4.61, 28.94], [-2.05, -1.17, 29.53], [-5.99, 1.16, 7.69], [-4.13, 1.92, 42.68], [-4.13, -2.17, 42.68], [-1.73, 3.34, 42.64], [-5.47, -0.12, 42.39], [-2.42, 1.68, 41.92], [-5.21, 3.34, 41.96], [-2.42, 5.0, 41.92], [-0.54, 1.27, 41.79], [-0.55, 5.43, 41.84], [-3.06, -0.13, 41.42], [-2.51, 1.89, 39.98], [-2.51, 4.79, 39.98], [-5.06, 3.34, 40.0], [-5.52, -0.1, 40.3], [-0.32, 5.01, 38.82], [-3.42, -0.13, 39.14], [-0.32, 1.67, 38.84], [-3.38, 3.34, 38.93], [-1.42, -0.12, 38.21], [-4.21, -2.19, 37.84], [-4.21, 1.95, 37.83], [-1.74, 3.34, 37.84], [-0.25, 1.84, 36.46], [-0.23, 4.82, 36.46], [-3.8, -0.11, 36.31], [-1.47, -0.18, 35.83], [-4.4, -1.85, 35.85], [-1.35, 3.34, 35.84], [-4.37, 1.64, 35.89], [-2.58, 4.73, 35.45], [-2.53, 1.9, 35.3], [-5.14, 3.35, 35.27], [-4.6, -1.47, 33.92], [-4.51, 1.37, 33.89], [-0.82, 3.37, 34.01], [-1.47, -0.23, 33.51], [-2.47, 1.65, 32.87], [-5.34, 3.32, 32.89], [-2.38, 5.09, 32.16], [-5.35, -0.05, 32.84], [-3.64, 2.89, 31.23], [-0.17, 4.93, 31.86], [-0.14, 2.0, 31.54], [-3.63, 0.03, 31.86]], "largest_force_eV_per_A": 0.022}, "notes_on_the_results": {"warnings": ["Alone, the slab of Ge has states deep in its gap, as a face that isn't fully reconstructed does. Its bare levels, the dipole and the work may therefore be far from a real surface's, and so may the line-up where the crystals hardly bond.", "The Fermi level has reached r²SCAN's own valence band, whose carriers hold it back, so the barriers are less sure. The edges are read just behind the relaxed atoms.", "A negative barrier's size isn't reliable, since the edges were corrected after the charge had settled, and the k-mesh misses the band's extremum. It means that there is little or no barrier, and that the other is about the gap.", "Alone, the slab of Bi₂Ru₂O₇ has rearranged, moving an atom of Bi by 1.5 Å. Its bare levels are that slab's, and the work is measured against it.", "The joined cell is the search's own, and wasn't started again from the lower bare film, so it may not be the lowest. A lower one would have a higher work, and could have another line-up and dipole.", "The comparison with measurements had each search's own bare slabs and joined cell, so it doesn't test a work that is found this way."], "why_null": "Values of bare_ionisation_energy_eV, bare_electron_affinity_eV and interface_dipole_eV that aren't known to be sound are left out."}, "run_times": ["structure search with the learned potential PET-MAD and D3 (89 atoms): 284 s on 16 vCPUs (AMD EPYC).", "r²SCAN+rVV10 potentials and edges of a bulk crystal in our DFT code (2 atoms): 3 s on 16 vCPUs (AMD EPYC).", "HSE06 band edges of a bulk crystal in our DFT code (2 atoms): 4 s on 16 vCPUs (AMD EPYC).", "r²SCAN+rVV10 relaxation of a slab in our DFT code, 5 runs (44 to 89 atoms): 99 to 907 s each on 16 vCPUs (Intel Xeon).", "r²SCAN+rVV10 single point of a slab in our DFT code, 5 runs (44 to 89 atoms): 67 to 741 s each on 16 vCPUs (Intel Xeon).", "r²SCAN+rVV10 relaxation of the film that starts from the table's slab in our DFT code (44 atoms): 202 s on 16 vCPUs (Intel Xeon).", "r²SCAN+rVV10 single point of the film that starts from the table's slab in our DFT code (44 atoms): 72 s on 16 vCPUs (Intel Xeon).", "HSE06 band edges of Ge, at listed points and over the zone, in our DFT code (2 atoms): 8 s on 16 vCPUs (AMD EPYC)."]}